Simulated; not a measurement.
{"formula": "FrCuF5", "space_group": "Immm", "property": "orbital make-up of the electronic states", "method": {"name": "r²SCAN, with Löwdin's projections of the states", "program": "our DFT code", "known_error": "In our tests on 61 crystals, our DFT code and VASP agreed within 0.05 eV on a centre and 1 point on a share nine times in ten, but another choice of orbitals often changes a share by 10 to 60% of itself, and typically moves a centre by 0.1 eV, or by 0.3 for an early metal's d and 0.7 for a metal's p."}, "notes": ["Our DFT code projects the states on free atoms' orbitals, made orthogonal by Löwdin's method, and our own script averages over energy, so counts and shares are approximate.", "A shell's centre is the mean energy of the middle 80% of its filled states, over all its element's atoms, and its marks are the means around their 10% and 90% points. Its count includes its share of the bonds, so a formally empty shell has one too.", "What a shell has below the lowest energy that is counted, as in the 2s bands of N, O and F, is left out, so its count can be short.", "Energies are from the valence-band top, and states are counted down to −12 eV. A shell may have gaps between its marks, so its centre is a mean and needn't be a level. Weight in a distant band can pull a mark far out, and the centre too.", "The shares of the highest filled and the lowest empty state are means over any states that are degenerate with them. Those within 0.3 eV can differ, since a flatter band nearby can outweigh that state.", "The rest of the states lies in shells that aren't named, such as most elements' outer s, or in no orbital, as between the atoms. Most metals' empty p shells aren't projected on, so their neighbours' counts and shares take in part of that weight.", "The values leave out spin–orbit coupling.", "The remaining notes are on the crystal's structure and ground state.", "Nearly all the compounds of Fr from which the hull is built are copies of like elements' compounds, so a missing competing phase is likelier than usual.", "r²SCAN can choose the wrong magnetic order, or give one to a crystal that really has none."], "caution": "The crystal's structure or ground state is in some doubt; see the notes after the results.", "structure": {"cell": {"a": 3.929, "b": 7.058, "c": 8.531}, "sites": [["Fr", "2a", 0, 0, 0], ["Cu", "2c", 0.5, 0.5, 0], ["F", "2d", 0.5, 0, 0.5], ["F", "8l", 0, 0.1772, 0.355]], "relaxed_in": "r²SCAN", "starting_structure": "a guess, made by putting other elements into another crystal's structure, with its cell estimated from like compounds, by learned potentials and a fit to DFT's volumes"}, "values": {"filled_shells": {"Cu 3d": {"electrons_per_atom": 8.6, "centre_eV": -3.98, "lower_mark_eV": -5.4, "upper_mark_eV": -0.9}, "F 2p": {"electrons_per_atom": 5.5, "centre_eV": -1.75, "lower_mark_eV": -4.6, "upper_mark_eV": -0.5}}, "shares_within_0.3_eV_of_the_valence_band_top_percent": {"F 2p": 70, "Cu 3d": 26, "the rest": 3}, "shares_within_0.3_eV_of_the_conduction_band_bottom_percent": {"F 2p": 52, "Cu 3d": 45, "the rest": 3}, "shares_of_the_highest_filled_state_percent": {"F 2p": 70, "Cu 3d": 28, "the rest": 2}, "shares_of_the_lowest_empty_state_percent": {"F 2p": 49, "Cu 3d": 48, "the rest": 3}}, "ground_state": {"method": "r²SCAN", "program": "our DFT code", "energy_above_hull_meV_per_atom": 4, "magnetic_order": "antiferromagnetic"}, "notes_on_the_results": {"notes": ["The remaining notes are on the crystal's structure and ground state.", "Without a U, the gap in r²SCAN of a compound with moments on an open d shell can be several times too narrow."]}, "run_times": {"this_property": ["Our DFT code, r²SCAN single point with density of states (14 atoms, 144 k-points, 800-point k-mesh for the density of states, spin-polarised): 53 s on 16 vCPUs (Intel Xeon)."]}}